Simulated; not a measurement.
{"formula": "SrIrO4", "space_group": "Pbcm", "property": "orbital make-up of the electronic states", "method": {"name": "r²SCAN, with Löwdin's projections of the states", "program": "our DFT code", "known_error": "In our tests on 61 crystals, our DFT code and VASP agreed within 0.05 eV on a centre and 1 point on a share nine times in ten, but another choice of orbitals often changes a share by 10 to 60% of itself, and typically moves a centre by 0.1 eV, or by 0.3 for an early metal's d and 0.7 for a metal's p."}, "notes": ["Our DFT code projects the states on free atoms' orbitals, made orthogonal by Löwdin's method, and our own script averages over energy, so counts and shares are approximate.", "A shell's centre is the mean energy of the middle 80% of its filled states, over all its element's atoms, and its marks are the means around their 10% and 90% points. Its count includes its share of the bonds, so a formally empty shell has one too.", "What a shell has below the lowest energy that is counted, as in the 2s bands of N, O and F, is left out, so its count can be short.", "Energies are from the Fermi level, and states are counted down to −12 eV. A shell may have gaps between its marks, so its centre is a mean and needn't be a level. Weight in a distant band can pull a mark far out, and the centre too.", "Densities of states are of both spins, and are converged to about 5%, except beside narrow peaks and in dips. Those at the Fermi level are averaged over about 0.1 eV, so beside a steep edge they take in its tail.", "The rest of the states lies in shells that aren't named, such as most elements' outer s, or in no orbital, as between the atoms. Most metals' empty p shells aren't projected on, so their neighbours' counts and shares take in part of that weight.", "The empty d shell of Sr is projected on for the shares, and not for the counts.", "The d shell of Sr is wide enough to take in part of the neighbours' states, so its weight at the Fermi level can be too high.", "These states are calculated without spin–orbit coupling, which would split Ir 5d.", "The remaining notes are on the crystal's structure and ground state.", "A non-collinear magnetic order, of which none was calculated, may be lower.", "The ground state's band edges weren't searched for again with spin–orbit coupling, so its gap with that may be too wide. The ground state's two gaps alone don't show whether spin–orbit coupling has inverted the bands.", "Without a U, r²SCAN can turn an insulating oxide or halide with moments into a metal.", "The magnetic orders were compared without spin–orbit coupling, which is strong on Ir, and can change which is lowest.", "r²SCAN can give a metal moments that are too large, or that the real one lacks, and can choose the wrong order."], "caution": "The crystal's structure or ground state is in some doubt; see the notes after the results.", "values": {"filled_shells": {"Ir 5d": {"electrons_per_atom": 6.1, "centre_eV": -4.97, "lower_mark_eV": -7.5, "upper_mark_eV": -0.6}, "O 2p": {"electrons_per_atom": 4.9, "centre_eV": -3.42, "lower_mark_eV": -6.7, "upper_mark_eV": -1.1}}, "states_at_the_fermi_level_per_eV_per_atom": 0.11, "mean_states_per_eV_per_atom_in_ranges_from_the_fermi_level": {"−1.5 to 0 eV": 0.44, "−0.3 to 0 eV": 0.55, "0 to 0.3 eV": 0.18, "0 to 1.5 eV": 0.33}, "shares_at_the_fermi_level_percent": {"O 2p": 58, "Ir 5d": 39, "Sr 4d": 2, "the rest": 2}, "states_at_the_fermi_level_per_eV_per_atom_of_its_element": {"Sr 4d": 0.011, "Ir 5d": 0.26, "O 2p": 0.097}}, "structure": {"cell": {"a": 5.573, "b": 7.346, "c": 7.357}, "sites": [["Sr", "4d", 0.4783, 0.1868, 0.25], ["Ir", "4a", 0, 0, 0], ["O", "4c", 0.1391, 0.25, 0], ["O", "4d", 0.1157, 0.5266, 0.25], ["O", "8e", 0.3032, 0.5806, 0.5684]], "relaxed_in": "r²SCAN", "starting_structure": "a guess, made by putting other elements into another crystal's structure, and relaxing or resizing it with learned potentials"}, "ground_state": {"method": "r²SCAN", "program": "our DFT code", "energy_above_hull_meV_per_atom": 13, "magnetic_order": "antiferromagnetic"}, "notes_on_the_results": {"notes": ["Within 1.5 eV of the Fermi level the density of states, per eV and atom and averaged over about 0.1 eV, is highest (1.15) at +1.10 eV. It stays above half of that from +0.98 to +1.23 eV. Within 1.5 eV of the Fermi level it is lowest (0.000) at the upper end of that range.", "The remaining notes are on the crystal's structure and ground state.", "Against the structure on which the magnetic orders were first compared, the lowest one's relaxation strains the crystal by up to 1.5%."]}, "run_times": {"this_property": ["Our DFT code, r²SCAN single point with density of states, 2 runs (48 atoms, 48 k-points, 486-point k-mesh for the density of states, spin-polarised): 3.0 min each on 16 vCPUs (AMD EPYC).", "Of these, the runs added for the analysis of the shells (methods run: r²SCAN) used 49 vCPU-minutes.", "Of these, the runs added for the analysis of the Fermi level (methods run: r²SCAN) used 49 vCPU-minutes.", "A calculation may also rest on runs that weren't added for it."]}}